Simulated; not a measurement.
{"formula": "Y3PtGa5", "space_group": "P-62m", "property": "plasma frequency and Fermi velocity", "method": {"name": "r²SCAN", "program": "The DFT code and BoltzTraP2 26.3.1", "known_error": "In our tests on 28 metals, its plasma frequencies missed the measured ones by 13% in the median and were mostly too high, most of all in the magnets Fe and FeSn, at 1.7 and 2.6 times the measured."}, "notes": ["BoltzTraP2 interpolated the bands from 252 irreducible k-points. The sums over the Fermi surface are at 300 K, without spin–orbit coupling. The plasma frequency is Drude's, unscreened. All electrons are taken to have one mean free path λ, which isn't calculated. Correlations that make electrons heavier are left out."], "structure": {"cell": {"a": 6.944, "c": 4.251}, "sites": [["Y", "3f", 0.4155, 0, 0], ["Pt", "1a", 0, 0, 0], ["Ga", "2d", "1/3", "2/3", 0.5], ["Ga", "3g", 0.7595, 0, 0.5]], "relaxed_in": "r²SCAN", "starting_structure": "a guess, made by putting other elements into a known structure and scaling its cell"}, "values": {"plasma_frequency_eV": 2.57, "rms_fermi_velocity_1e5_m_per_s": 4.63, "resistivity_times_mean_free_path_1e-16_ohm_m2": 35.4, "lowest_plasma_frequency_eV": 2.33, "highest_plasma_frequency_eV": 3.0, "resistivity_times_mean_free_path_along_best_axis_1e-16_ohm_m2": 25.0, "resistivity_times_mean_free_path_along_worst_axis_1e-16_ohm_m2": 44.7}, "ground_state": {"method": "r²SCAN", "program": "dft", "energy_above_hull_meV_per_atom": 13, "magnetic_order": "none"}, "notes_on_the_results": {"notes": ["The plasma frequency is 2.33 eV in the ab plane and 3.00 along c, with a root mean square of 2.57. On their own k-mesh, these sums have 0.23 states per eV and atom at the Fermi level.", "The resistivity times λ is 44.7 × 10⁻¹⁶ Ω m² in the ab plane and 25.0 along c, with a harmonic mean of 35.4."]}, "run_times": {"this_property": ["r²SCAN single point with band energies (9 atoms, 324 k-points, bands at 48 k-points): 18 s on 4 vCPUs (AMD EPYC).", "r²SCAN single point with band energies, 4 runs (9 atoms, 324 k-points): from 11 s (bands at 126 k-points) to 19 s (bands at 320 k-points) on 16 vCPUs (AMD EPYC), summing to 61 s.", "BoltzTraP2, band interpolation and Boltzmann transport, 3 runs (9 atoms, 6 bands): from 3 s (48 irreducible k-points) to 4 s (252 irreducible k-points) on 4 vCPUs (Intel Xeon), summing to 11 s.", "Together these used 18 vCPU-minutes."]}}